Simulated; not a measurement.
{"formula": "AgIn3", "space_group": "Pm-3m", "property": "orbital make-up of the electronic states", "method": {"name": "r²SCAN, with Löwdin's projections of the states", "program": "our DFT code", "known_error": "In our tests on 61 crystals, our DFT code and VASP agreed within 0.05 eV on a centre and 1 point on a share nine times in ten, but another choice of orbitals often changes a share by 10 to 60% of itself, and typically moves a centre by 0.1 eV, or by 0.3 for an early metal's d and 0.7 for a metal's p."}, "notes": ["Our DFT code projects the states on free atoms' orbitals, made orthogonal by Löwdin's method, and our own script averages over energy, so counts and shares are approximate.", "A shell's centre is the mean energy of the middle 80% of its filled states, over all its element's atoms, and its marks are the means around their 10% and 90% points. Its count includes its share of the bonds, so a formally empty shell has one too.", "Energies are from the Fermi level, and states are counted down to −12 eV, or −17 for In 5s and In 5p. A shell may have gaps between its marks, so its centre is a mean and needn't be a level. Weight in a distant band can pull a mark far out, and the centre too.", "Densities of states are of both spins, and are converged to about 5%, except beside narrow peaks and in dips. Those at the Fermi level are averaged over about 0.1 eV, so beside a steep edge they take in its tail.", "The rest of the states lies in shells that aren't named, such as most elements' outer s, or in no orbital, as between the atoms. Most metals' empty p shells aren't projected on, so their neighbours' counts and shares take in part of that weight.", "These states are calculated without spin–orbit coupling, which would split In 5p."], "values": {"filled_shells": {"Ag 4d": {"electrons_per_atom": 9.7, "centre_eV": -5.53, "lower_mark_eV": -6.3, "upper_mark_eV": -4.7}, "In 5s": {"electrons_per_atom": 1.2, "centre_eV": -5.29, "lower_mark_eV": -8.4, "upper_mark_eV": -1.3}, "In 5p": {"electrons_per_atom": 1.9, "centre_eV": -3.23, "lower_mark_eV": -7.3, "upper_mark_eV": -0.6}}, "states_at_the_fermi_level_per_eV_per_atom": 0.35, "mean_states_per_eV_per_atom_in_ranges_from_the_fermi_level": {"−1.5 to 0 eV": 0.38, "−0.3 to 0 eV": 0.37, "0 to 0.3 eV": 0.35, "0 to 1.5 eV": 0.36}, "shares_at_the_fermi_level_percent": {"In 5p": 70, "In 5s": 21, "Ag 4d": 4, "the rest": 5}, "states_at_the_fermi_level_per_eV_per_atom_of_its_element": {"Ag 4d": 0.052, "In 5s": 0.096, "In 5p": 0.32}}, "structure": {"cell": {"a": 6.718}, "sites": [["Ag", "3c", 0, 0.5, 0.5], ["In", "1a", 0, 0, 0], ["In", "8g", 0.2587, 0.2587, 0.2587]], "relaxed_in": "r²SCAN", "starting_structure": "a guess, made by putting other elements into another crystal's structure, and relaxing or resizing it with learned potentials"}, "ground_state": {"method": "r²SCAN", "program": "our DFT code", "energy_above_hull_meV_per_atom": 7, "magnetic_order": "none"}, "notes_on_the_results": {"notes": ["Within 1.5 eV of the Fermi level the density of states, per eV and atom and averaged over about 0.1 eV, is highest (0.48) at the lower end of that range. Within 1.5 eV of the Fermi level it is lowest (0.32) at +0.40 eV."]}, "run_times": {"this_property": ["Our DFT code, r²SCAN single point with density of states (12 atoms, 6×6×6 k-mesh, 10×10×10 k-mesh for the density of states): 15 s on 16 vCPUs (AMD EPYC)."]}}